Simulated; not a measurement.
{"formula": "Sr2Zn2Sb2O", "space_group": "P6_3/mmc", "property": "Seebeck coefficient against doping and temperature", "of": {"carriers": "holes"}, "method": {"name": "Boltzmann equation at a constant relaxation time, on HSE06's bands with spin–orbit coupling, as our own script fitted them to its levels and r²SCAN's", "program": "The DFT code and BoltzTraP2 26.3.1", "known_error": "In our tests on 16 doped crystals with gaps under 1 eV in r²SCAN, it missed 66 measured coefficients by 20 μV/K in the median, and nine in ten by under 70. Our checks add no k-points between the lines that a note describes, so a value can occasionally be off by several times what they show, above all where many bands cross near an edge, as in a supercell."}, "notes": ["Each mass is that of one parabolic band with as many holes and the same conductivity or Seebeck coefficient. Those are of the holes alone, and count the undoped crystal's own among them.", "The values without an axis are for grains of all orientations side by side.", "While one sign of carrier conducts, the coefficient depends on how the relaxation time changes with energy, and not on its length. The second set of values has scattering in proportion to the density of states, which in doped crystals missed measurements by more, nearly always falling short, and sometimes had the wrong sign.", "Doping only moves the Fermi level in the static crystal's bands, which is crude at 10²¹ per cm³. Phonon drag and polarons are left out, and whether the crystal can be so doped or so heated isn't calculated.", "The remaining notes are on the crystal's structure and ground state.", "The gap of an oxide of Zn, Cd, In or tetravalent Sn in r²SCAN is often half the real one.", "With spin–orbit coupling a gap in r²SCAN is usually too narrow, so it needn't be nearer the real one than the gap without."], "caution": "Some of these results are doubtful; see the notes after them.", "structure": {"cell": {"a": 4.458, "c": 19.675}, "sites": [["Sr", "2a", 0, 0, 0], ["Sr", "2b", 0, 0, 0.25], ["Zn", "4f", "1/3", "2/3", 0.1478], ["Sb", "4f", "1/3", "2/3", 0.6098], ["O", "2c", "1/3", "2/3", 0.25]], "relaxed_in": "r²SCAN", "starting_structure": "a guess, made by putting other elements into another crystal's structure, and relaxing or resizing it with learned potentials"}, "values": {"net_doping_per_cm3": [1e+18, 1e+19, 1e+20, 1e+21], "seebeck_coefficient_microvolt_per_K": {"300 K": [309, 137, 44, null], "600 K": [414, 226, 89, null], "900 K": [460, 289, 131, null]}, "seebeck_coefficient_with_scattering_by_density_of_states_microvolt_per_K": {"300 K": [250, 80, 14, null], "600 K": [341, 154, 32, null], "900 K": [396, 209, 58, null]}, "seebeck_coefficient_by_axis_microvolt_per_K": {"a": {"300 K": [308, 136, 45, null], "600 K": [414, 226, 88, null], "900 K": [461, 289, 130, null]}, "c": {"300 K": [317, 142, null, null], "600 K": [415, 225, null, null], "900 K": [null, null, null, null]}}, "conductivity_over_relaxation_time_1e18_per_ohm_m_s": {"300 K": [0.15, 1.4, 8.5, null], "600 K": [0.12, 1.1, 8.0, null], "900 K": [0.1, 0.94, 7.5, null]}, "conductivity_over_relaxation_time_by_axis_1e18_per_ohm_m_s": {"a": {"300 K": [0.22, 1.9, 12, null], "600 K": [0.17, 1.6, 11, null], "900 K": [0.14, 1.3, 11, null]}, "c": {"300 K": [0.023, 0.22, null, null], "600 K": [0.019, 0.18, null, null], "900 K": [null, null, null, null]}}, "undoped_seebeck_coefficient_microvolt_per_K": {"600 K": 7, "900 K": -64}, "undoped_seebeck_coefficient_with_scattering_by_density_of_states_microvolt_per_K": {"600 K": 605, "900 K": 364}, "undoped_seebeck_coefficient_by_axis_microvolt_per_K": {"a": {"600 K": 46, "900 K": -37}, "c": {"600 K": -408, "900 K": null}}, "undoped_conductivity_over_relaxation_time_1e18_per_ohm_m_s": {"600 K": 0.00066, "900 K": 0.024}, "undoped_conductivity_over_relaxation_time_by_axis_1e18_per_ohm_m_s": {"a": {"600 K": 0.0009, "900 K": 0.033}, "c": {"600 K": 0.00017, "900 K": null}}, "undoped_carriers_of_each_sign_per_cm3": {"600 K": 3000000000000000.0, "900 K": 1.2e+17}, "fermi_level_below_the_valence_band_top_eV": {"300 K": [-0.03, 0.05, 0.23, null], "600 K": [-0.12, 0.01, 0.21, null], "900 K": [-0.24, -0.06, 0.18, null]}, "conductivity_mass_in_electron_masses": {"300 K": [0.19, 0.21, 0.33, null], "600 K": [0.24, 0.25, 0.35, null], "900 K": [0.29, 0.3, 0.38, null]}, "seebeck_mass_in_electron_masses": {"300 K": [0.24, 0.25, 0.32, null], "600 K": [0.27, 0.28, 0.34, null], "900 K": [0.3, 0.31, 0.36, null]}, "highest_power_factor_over_relaxation_time_1e10_W_per_m_K2_s": {"300 K": 2.5, "600 K": 6.9, "900 K": 14}, "doping_at_that_power_factor_per_cm3": {"300 K": 1e+19, "600 K": 4e+19, "900 K": 5e+20}, "seebeck_coefficient_at_that_power_factor_microvolt_per_K": {"300 K": 139, "600 K": 134, "900 K": 71}, "with_a_coefficient_of_at_least_100_microvolt_per_K": {"highest_power_factor_over_relaxation_time_1e10_W_per_m_K2_s": {"900 K": 13}, "doping_at_that_power_factor_per_cm3": {"900 K": 2e+20}, "seebeck_coefficient_at_that_power_factor_microvolt_per_K": {"900 K": 101}}, "gap_of_these_bands_eV": 0.94}, "ground_state": {"method": "r²SCAN", "program": "dft", "energy_above_hull_meV_per_atom": 0, "magnetic_order": "none"}, "notes_on_the_results": {"notes": ["The bands are r²SCAN's, corrected by a fit to HSE06's own levels at 34 k-points. Near the edges the fit misses a point that is left out of it by about 2 meV, on average.", "The bands have a gap of 0.94 eV, against a gap of 0.72 eV in r²SCAN with spin–orbit coupling. HSE06 was made self-consistent on a thin k-mesh, which can widen a narrow gap by about 0.05 eV.", "The sums count the calculated bands' states within 1.2 eV of the band edges, with BoltzTraP2's limit on the Fermi function's argument (fd._FD_XMAX) set to 60. For the second set, our script finds the mean squared velocity at each energy in bins of 0.005 meV, on up to eight randomly shifted k-meshes.", "BoltzTraP2 interpolated the bands from 262 k-points that symmetry leaves distinct, and misses further points near the edges by about 2 meV. The crystal's lattice planes lie up to 19.7 Å apart, so each k-point near a band edge was put on a line of 16 across the zone, at right angles to those planes. As a check, the sums were repeated with lines of half as many, and with a Fourier series that is smoother from one line to the next, each time with other random shifts. That changes the given tables of Seebeck coefficients and conductivities by 5% or less, with a coefficient's size taken as at least 86 μV/K and at most 500. Any that it changes by over 5%, or doesn't give, is null, as is an axis's coefficient wherever its conductivity is. So is any mass or power factor that rests on one, or itself changes by over 10%, or whose best doping isn't settled.", "The undoped crystal's own electrons and holes change the coefficient by 10 μV/K or more up to 10¹⁸ per cm³ at 900 K, and the second set's often at heavier doping and lower temperature too. Those values hang on the gap, and on giving electrons and holes the same relaxation time.", "The undoped values hang on the gap, and the coefficient above all on the assumption that electrons and holes have the same relaxation time. At 900 K the two sets disagree even in its sign, so the bands alone don't settle it. At 600 K they hold only for a perfect crystal, since a real one's defects can outnumber so few carriers. At 300 K so few carriers cross the gap that they aren't given.", "A Seebeck coefficient is also null where the Fermi level would lie over 0.5 eV beyond the gap, which wasn't calculated.", "The highest power factor is sought among the dopings of 10¹⁷ to 10²¹ per cm³ that give the coefficient the carriers' own sign, and leave the Fermi level within 0.5 eV of the gap. At 900 K it is still rising at one of those limits. At 900 K its coefficient is under 100 μV/K in size, so the carriers' own conduction of heat would leave a poor thermoelectric."]}, "run_times": {"this_property": ["r²SCAN+SOC single point with band energies, 6 runs (14 atoms, 98 k-points): from 13 s (bands at 4 k-points) to 46 s (bands at 63 k-points) on 16 vCPUs (AMD EPYC), summing to 2.6 min.", "Gaussian-process model of a hybrid's correction to the bands, 3 runs: 1 s each on 4 vCPUs (AMD EPYC), summing to 3 s.", "HSE06+SOC single point with band energies, 3 runs (14 atoms, 16 k-points, light settings): from 72 s (bands at 9 k-points) to 83 s (bands at 12 k-points) on 32 vCPUs (AMD EPYC), summing to 3.8 min.", "r²SCAN+SOC single point with band energies, 2 runs (14 atoms, 98 k-points, bands at 74 k-points): 2.5 to 2.8 min each on 16 vCPUs (Intel Xeon).", "BoltzTraP2, band interpolation and Boltzmann transport, 3 runs (14 atoms, 15 bands): from 41 s to 47 s (both of those: 262 irreducible k-points) on 4 vCPUs (Intel Xeon), summing to 2.2 min.", "Together these used 4.3 vCPU-hours."]}}